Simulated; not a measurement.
{"material": "F-43m AlAs(111)A on P-62m CaAgP(10-10)", "family": "junctions of semiconductors and insulators", "design": {"substrate": "CaAgP", "film": "AlAs", "fit": 1}, "method": "One abrupt interface between two stoichiometric slabs in vacuum, at 0 K, with the film strained to the substrate. Indices are on the axes of each space group's standard setting. Each crystal was relaxed beforehand in r²SCAN+rVV10 in VASP. The learned potential PET-MAD ranked its faces and endings, and with D3 chose the arrangement, and but for magnetic metals and some other magnets set the film's thinning and inner displacements and each slab's far face, which DFT holds as they are. r²SCAN+rVV10 in our DFT code (PAW, 480 eV, dipole correction) relaxed up to 6 Å on each side of the interface, and the same atoms of each slab alone, for up to three pairs of endings. The values are those of the pair with the highest work of separation less the cost of its two cuts, which is the potential's less what the bare slabs gain in DFT. Band edges are those of the unstrained bulk crystals in HSE06, plus any spin–orbit shift from r²SCAN in VASP, lined up by the atoms' potentials in each slab's middle, and followed to the interface along any field there.", "check_against_measurements": {"summary": "The valence offsets were compared with published measurements on 103 pairs, whatever face was measured, and the conduction offsets on 40, many of them derived from measured gaps. They were 0.91 and 0.93 eV off (root mean square). Half of the valence offsets were within 0.38 eV, but 19 missed by over 1 eV, and the worst by 3.9 eV. Sorted afterwards, those with a face that is said to be made neutral by a partly filled plane, or with a warning of a field, did no better than predicting no change, and those with a gap of over 6 eV were about 1.2 eV off. The work and the dipole are unchecked. About a fifth of the library was added after this comparison: most of its magnets, ordered alloys and semimetals, every crystal of over 24 atoms, and those with Pr, Nd or a noble gas.", "properties": {"valence offset": {"bar": "missed, with a mean error in a change of 0.92 eV, against a bar of 0.35 and 1.76 for predicting no change", "least_change_taken_as_resolved": "0.95 eV"}, "conduction offset": {"bar": "missed, with a mean error in a change of 0.70 eV, against a bar of 0.35 and 1.42 for predicting no change", "least_change_taken_as_resolved": "0.95 eV"}}}, "known_limit": "Our DFT code often warns that a k-mesh, which is shifted off Γ, lacks the crystal's symmetry. For 107 bulk crystals with that warning, the HSE06 gaps were within 0.1 eV of VASP's. Its effect on the slabs is untested.", "warnings": ["Nothing tests how far the two crystals would react in time, or whether this interface could be grown. Other faces, endings or oxygen contents can give very different values."], "caution": "Some of these results are doubtful; see the notes after them.", "substrate": {"formula": "CaAgP", "space_group": "P-62m", "lattice_lengths_A": [7.004, 7.004, 4.173], "face": "(10-10)", "cells_in_the_ending": 1, "outer_planes_before_relaxing": "CaAgP, Ag at 1.5 Å, P at 2.0 Å, Ca at 2.5 Å", "on_the_relaxed_bare_face": "each element's outermost atom lies at a depth of 0.0 Å for Ca, 0.0 Å for P and 0.2 Å for Ag", "hse06_gap_eV": 0.14, "r2scan_rvv10_gap_without_spin_orbit_coupling_eV": 0.08, "spin_orbit_coupling_included": true, "bare_ionisation_energy_eV": 3.22, "bare_electron_affinity_eV": 3.08}, "film": {"formula": "AlAs", "space_group": "F-43m", "lattice_lengths_A": [5.667, 5.667, 5.667], "face": "(111)A", "cells_in_the_ending": 4, "outer_planes_before_relaxing": "Al₃, As₄ at 0.8 Å", "on_the_relaxed_bare_face": "each element's outermost atom lies at a depth of 0.0 Å for Al and 0.0 Å for As", "note": "The lattice lengths are the unstrained crystal's, and the bare levels the strained film's.", "hse06_gap_eV": 1.98, "r2scan_rvv10_gap_without_spin_orbit_coupling_eV": 1.76, "spin_orbit_coupling_included": true, "bare_ionisation_energy_eV": 5.16, "bare_electron_affinity_eV": 3.18}, "fit": "4 cells of AlAs(111)A on 2 of CaAgP(10-10), with [01-1] along [1-213], in 58.5 Å² and 128 atoms; the film is strained by +4.1% and +0.9% in the plane and −1.1% along its normal", "values": {"valence_offset_eV": -1.06, "conduction_offset_eV": 0.78, "work_of_separation_J_per_m2": 1.61, "shortest_distance_across_A": 2.33, "interface_dipole_eV": 0.88, "alignment": "straddling (type I), with the lower conduction edge in CaAgP and the higher valence edge in CaAgP"}, "standard_errors": {"work_of_separation_J_per_m2": 0.01, "valence_offset_eV": 0.13, "conduction_offset_eV": 0.13, "interface_dipole_eV": 0.37}, "definitions": {"valence_offset_eV": "The film's valence edge less the substrate's.", "conduction_offset_eV": "The film's conduction edge less the substrate's.", "work_of_separation_J_per_m2": "The energy to part the interface into two relaxed slabs, with the film still strained.", "shortest_distance_across_A": "The shortest distance between an atom of the substrate and one of the film.", "interface_dipole_eV": "How far joining raises the film's levels against the substrate's, from where a common vacuum level puts them.", "standard_errors": "Rough allowances for tied endings, a field in a slab, charge in r²SCAN's bands or a semimetal's gap on the k-mesh. They aren't statistical, and leave out the method's own error."}, "search": ["the learned potential PET-MAD, with D3's dispersion, relaxed 96 placings of 6 pairs of endings, and has a work of separation of 1.70 J/m² for this one", "CaAgP ends, before relaxing and in one cell of its face, in CaAgP, Ag at 1.5 Å, P at 2.0 Å, Ca at 2.5 Å", "AlAs(111)A is made neutral by a partly filled outer plane, and ends, before relaxing and in 4 cells of its face, in Al₃, As₄ at 0.8 Å"], "other_endings": ["in the same DFT with CaAgP ending in Ag, P at 0.5 Å, Ca at 1.0 Å, Ca at 2.0 Å, which ranks 0.02 J/m² behind: valence offset −1.33 eV, conduction offset +0.51 eV, dipole +0.14 eV and work of separation 1.59 J/m², with a bare ionisation energy of 3.70 eV for CaAgP and Al–P nearest across (its joined cell's furthest atom, of Al, moved 0.66 Å; less sure, for a field in a slab and next to no gap in the joined cell)", "in the same DFT with CaAgP ending in Ca, P at 0.5 Å, Ag at 1.0 Å, CaAgP at 2.5 Å, which ranks 0.14 J/m² behind: valence offset −1.35 eV, conduction offset +0.49 eV, dipole +1.27 eV and work of separation 1.45 J/m², with a bare ionisation energy of 2.54 eV for CaAgP and Al–P nearest across (its joined cell's furthest atom, of Al, moved 1.22 Å; less sure, for next to no gap in the joined cell and a rearranged joined cell)", "another pair of endings ties with the first, in this ranking or in the potential's alone, so its values could have come first"], "bonding": "shortest distance across 2.33 Å (Al–P, the film's atom first); contacts within 1.17 times their covalent radii and 0.7 Å of both atoms' shortest: Al–P 3.4 per nm² at 2.33 Å, Al–Ag 1.7 per nm² at 3.07 Å, As–Ca 6.8 per nm² at 3.08–3.30 Å, Al–Ca 3.4 per nm² at 3.42 Å", "structure": {"cell_A": [[4.173, 7.004, 0.0], [-4.173, 7.004, 0.0], [0.0, 0.0, 60.48]], "symbols": "Ag P Ca Ca P Ag Ca Ag P Ag P Ca Ca P Ag Ca Ag P Ag P Ca Ca P Ag Ca Ag P Ag P Ca Ca P Ag Ca Ag P Ag P Ca Ca P Ag Ca Ag P Ag P Ca Ca P Ag Ca Ag P Ag P Ca Ca P Ag Ca Ag P Ag P Ca Ca P Ag Ca Ag P Al As As As As Al Al Al Al As As As As Al Al Al Al As As As As Al Al Al Al As As As As Al Al Al Al As As As As Al Al Al Al As As As As Al Al Al Al As As As As Al Al Al", "substrate_atoms": 72, "positions_from_the_learned_potential_A": [[-2.09, 8.21, 7.48], [2.09, 3.64, 7.75], [0.0, 5.49, 8.01], [-0.0, 2.21, 9.29], [2.09, 6.98, 9.69], [2.08, 4.42, 10.24], [-0.0, 6.4, 11.71], [-2.09, 8.76, 11.74], [0.0, 3.53, 11.81], [2.09, 4.38, 13.25], [-2.09, 7.0, 13.75], [0.0, 2.06, 14.23], [-0.0, 5.56, 15.29], [-2.09, 10.51, 15.77], [-2.09, 7.88, 16.27], [-0.0, 2.89, 17.8], [2.09, 5.25, 17.8], [0.0, 7.0, 17.8], [-2.09, 7.88, 19.32], [2.09, 3.5, 19.82], [-0.0, 5.56, 20.3], [0.0, 2.06, 21.36], [2.09, 7.0, 21.84], [2.09, 4.38, 22.34], [0.0, 6.39, 23.86], [-2.09, 8.75, 23.86], [0.0, 3.5, 23.86], [2.08, 4.34, 25.36], [-2.09, 6.99, 25.83], [0.0, 2.02, 26.41], [-0.0, 5.48, 27.3], [-2.09, 10.5, 28.0], [-2.09, 7.95, 28.35], [-0.11, 2.89, 30.1], [2.08, 5.38, 29.78], [-0.0, 0.08, 29.54], [2.09, 8.21, 7.48], [-2.09, 3.64, 7.75], [0.0, 12.49, 8.01], [-0.0, 9.22, 9.29], [-2.09, 6.98, 9.69], [-2.09, 4.42, 10.24], [-0.0, 13.41, 11.71], [2.09, 8.76, 11.74], [0.0, 10.53, 11.81], [-2.09, 4.38, 13.25], [2.09, 7.0, 13.75], [-0.0, 9.06, 14.23], [-0.0, 12.56, 15.29], [2.09, 10.51, 15.77], [2.09, 7.88, 16.27], [-0.0, 9.89, 17.8], [-2.09, 5.25, 17.8], [0.0, 14.01, 17.8], [2.09, 7.88, 19.32], [-2.09, 3.5, 19.82], [-0.0, 12.56, 20.3], [0.0, 9.06, 21.36], [-2.09, 7.0, 21.84], [-2.09, 4.38, 22.34], [0.0, 13.4, 23.86], [2.09, 8.75, 23.86], [0.0, 10.51, 23.86], [-2.09, 4.35, 25.35], [2.09, 6.99, 25.82], [-0.0, 9.03, 26.41], [-0.0, 12.49, 27.3], [2.09, 10.5, 27.97], [2.09, 7.89, 28.31], [0.1, 9.9, 30.09], [-2.09, 5.43, 29.74], [0.0, 7.09, 29.53], [-0.0, 0.19, 53.0], [-2.23, 8.28, 51.82], [-0.0, 4.86, 52.21], [2.23, 8.29, 51.81], [-0.0, 11.98, 51.83], [-1.94, 3.78, 51.2], [0.01, 0.18, 50.53], [1.93, 3.78, 51.2], [-0.0, 7.05, 51.19], [0.0, 7.25, 48.67], [2.1, 3.73, 48.66], [0.0, 0.22, 48.22], [-2.09, 3.73, 48.66], [0.0, 2.58, 47.8], [-2.09, 6.09, 47.8], [0.0, 9.59, 47.8], [2.09, 6.09, 47.8], [2.09, 6.07, 45.34], [0.0, 9.57, 45.34], [-2.09, 6.07, 45.34], [0.0, 2.57, 45.34], [-2.09, 8.42, 44.56], [0.0, 4.92, 44.56], [2.09, 8.42, 44.56], [0.0, 11.92, 44.56], [0.0, 11.91, 42.11], [2.09, 8.4, 42.11], [0.0, 4.9, 42.11], [-2.09, 8.4, 42.11], [0.0, 7.25, 41.33], [2.09, 3.75, 41.33], [0.0, 0.25, 41.33], [-2.09, 3.75, 41.33], [-2.09, 3.73, 38.87], [0.0, 0.23, 38.87], [2.09, 3.73, 38.87], [0.0, 7.24, 38.87], [2.09, 6.09, 38.09], [0.0, 9.59, 38.09], [-2.09, 6.09, 38.09], [0.0, 2.58, 38.09], [-0.0, 2.59, 35.65], [-2.08, 6.12, 35.63], [0.01, 9.6, 35.65], [2.09, 6.12, 35.61], [0.03, 11.94, 34.89], [2.09, 8.49, 34.79], [-0.01, 4.94, 34.89], [-2.08, 8.49, 34.88], [-2.08, 8.54, 32.39], [-0.17, 4.88, 32.43], [2.09, 8.63, 32.35], [0.18, 11.88, 32.43], [4.04, 7.22, 31.86], [2.09, 4.04, 32.35], [0.14, 7.22, 31.86]], "relaxed_positions_A": [[-2.09, 8.21, 7.48], [2.09, 3.64, 7.75], [0.0, 5.49, 8.01], [-0.0, 2.21, 9.29], [2.09, 6.98, 9.69], [2.08, 4.42, 10.24], [-0.0, 6.4, 11.71], [-2.09, 8.76, 11.74], [0.0, 3.53, 11.81], [2.09, 4.38, 13.25], [-2.09, 7.0, 13.75], [0.0, 2.06, 14.23], [0.0, 5.56, 15.29], [-2.09, 10.51, 15.77], [-2.09, 7.88, 16.27], [0.0, 2.89, 17.8], [2.09, 5.25, 17.8], [0.0, 7.0, 17.8], [-2.09, 7.88, 19.32], [2.09, 3.5, 19.82], [0.0, 5.56, 20.3], [0.0, 2.06, 21.36], [2.09, 7.0, 21.84], [2.09, 4.38, 22.34], [0.0, 6.39, 23.86], [-2.09, 8.75, 23.86], [0.0, 3.5, 23.86], [2.09, 4.36, 25.35], [-2.09, 7.01, 25.84], [0.0, 2.04, 26.4], [0.0, 5.5, 27.32], [-2.09, 10.51, 28.03], [-2.09, 7.97, 28.33], [-0.1, 2.9, 30.09], [2.09, 5.4, 29.74], [-0.0, 0.09, 29.56], [2.09, 8.21, 7.48], [-2.09, 3.64, 7.75], [0.0, 12.49, 8.01], [-0.0, 9.22, 9.29], [-2.09, 6.98, 9.69], [-2.09, 4.42, 10.24], [-0.0, 13.41, 11.71], [2.09, 8.76, 11.74], [0.0, 10.53, 11.81], [-2.09, 4.38, 13.25], [2.09, 7.0, 13.75], [0.0, 9.06, 14.23], [0.0, 12.56, 15.29], [2.09, 10.51, 15.77], [2.09, 7.88, 16.27], [0.0, 9.89, 17.8], [-2.09, 5.25, 17.8], [0.0, 14.01, 17.8], [2.09, 7.88, 19.32], [-2.09, 3.5, 19.82], [0.0, 12.56, 20.3], [0.0, 9.06, 21.36], [-2.09, 7.0, 21.84], [-2.09, 4.38, 22.34], [0.0, 13.4, 23.86], [2.09, 8.75, 23.86], [0.0, 10.51, 23.86], [-2.09, 4.37, 25.36], [2.09, 7.01, 25.83], [-0.0, 9.05, 26.4], [-0.0, 12.51, 27.32], [2.09, 10.51, 27.98], [2.09, 7.92, 28.3], [0.1, 9.9, 30.09], [-2.09, 5.46, 29.69], [0.0, 7.1, 29.56], [0.0, 0.15, 53.06], [-2.22, 8.24, 51.88], [-0.0, 4.81, 52.27], [2.23, 8.24, 51.87], [0.0, 11.93, 51.89], [-1.94, 3.74, 51.26], [0.01, 0.13, 50.59], [1.94, 3.73, 51.26], [0.0, 7.01, 51.26], [0.01, 7.2, 48.73], [2.1, 3.68, 48.73], [0.01, 0.17, 48.29], [-2.09, 3.68, 48.73], [0.01, 2.54, 47.86], [-2.08, 6.04, 47.86], [0.01, 9.54, 47.86], [2.09, 6.04, 47.86], [2.09, 6.02, 45.4], [0.01, 9.53, 45.4], [-2.08, 6.02, 45.4], [0.01, 2.52, 45.4], [-2.08, 8.38, 44.62], [0.01, 4.87, 44.62], [2.09, 8.38, 44.62], [0.01, 11.88, 44.62], [0.01, 11.86, 42.17], [2.09, 8.36, 42.17], [0.01, 4.86, 42.17], [-2.08, 8.36, 42.17], [0.01, 7.21, 41.39], [2.09, 3.71, 41.39], [0.01, 0.2, 41.39], [-2.08, 3.71, 41.39], [-2.08, 3.69, 38.93], [0.01, 0.19, 38.93], [2.09, 3.69, 38.93], [0.01, 7.19, 38.93], [2.09, 6.04, 38.15], [0.01, 9.54, 38.15], [-2.08, 6.04, 38.15], [0.01, 2.54, 38.15], [-0.0, 2.56, 35.71], [-2.08, 6.09, 35.68], [0.01, 9.56, 35.71], [2.09, 6.09, 35.67], [0.01, 11.91, 34.93], [2.09, 8.46, 34.83], [0.0, 4.9, 34.93], [-2.08, 8.46, 34.93], [-2.08, 8.51, 32.43], [-0.15, 4.86, 32.46], [2.09, 8.65, 32.4], [0.16, 11.86, 32.46], [4.03, 7.21, 31.88], [2.09, 4.0, 32.48], [0.15, 7.21, 31.88]], "largest_force_eV_per_A": 0.02}, "notes_on_the_results": {"warnings": ["AlAs's bare levels, and so the dipole, are those of its partly filled plane, and may be far from a real surface's. So may the line-up, where the crystals hardly bond.", "The joined cell has next to no gap in r²SCAN, so the offsets depend on how the states there are filled."]}, "run_times": ["structure search with the learned potential PET-MAD and D3 (128 atoms): 269 s on 16 vCPUs (AMD EPYC).", "r²SCAN+rVV10 potentials and edges of a bulk crystal in our DFT code, 2 runs (2 to 9 atoms): 4 to 7 s each on 16 vCPUs (AMD EPYC).", "HSE06 band edges of a bulk crystal in our DFT code, 2 runs (2 to 9 atoms): 6 to 9 s each on 16 vCPUs (AMD EPYC).", "r²SCAN+rVV10 relaxation of a slab in our DFT code, 7 runs (56 to 128 atoms): 40 to 451 s each on 16 vCPUs (AMD EPYC, Intel Xeon).", "r²SCAN+rVV10 single point of a slab in our DFT code, 7 runs (56 to 128 atoms): 94 to 484 s each on 16 vCPUs (Intel Xeon)."]}